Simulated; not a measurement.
{"property": "local vibrational modes of a defect", "host": "rutile GeO₂", "formula": "GeO2", "defect": "F on a site of O paired with Si on a site of Ge", "symbol": "F_O–Si_Ge", "charge": "+1", "space_group_of_the_host": "P4_2/mnm", "series": ["Local modes of Si on a site of Ge paired with another defect, in rutile GeO₂", "Local modes of F_O–Si_Ge in rutile GeO₂, by charge", "Local modes of F_O–Si_Ge(+1) across hosts"], "method": "Every value is calculated by DFT, and not measured, in the plane-wave PAW program VASP 6.6.1, and is in the meta-GGA r²SCAN unless it's under another method's name. The cell has 84 sites, on the lattice of r²SCAN in our DFT code, with one mean-value k-point, a cutoff of 500 eV and the PAW files F_GW_new, Ge_d, O_GW_new and Si. Its charge has a uniform background, and its forces no correction for that. Each run began with a rough one in PBEsol, from neutral atoms, whose mismatch in charge can set off a BRMIX warning there. The form and spin that it starts from were the lowest at this charge in HSE06, in a search of many sites, shapes and spins in our DFT code, on an earlier build, in which this charge is stable for some Fermi levels. That leaves out states whose carrier spreads into the host's bands. Such a search misses a lower form in about 4% of cases. r²SCAN relaxed that start, and moved each light atom (Si#1 and F#2) by ±0.02 Å along three axes. The other force constants began as the perfect supercell's in r²SCAN, with guessed springs for new bonds. Those that a local mode needs were then calculated, by further moves along it, until at least 95% of it lay along calculated moves. That analysis is by our own code. To compare methods, the screened hybrid HSE06 and the GGAs PBEsol and RPBE were each set to relax the defect in that cell, and to move it there along the highest of those modes, up to three (only the highest of a degenerate set), allowing for a small change in their shape. All keep that one lattice. Each method's own would change its values. There is no dispersion term, spin–orbit coupling, temperature or zero-point expansion of the lattice.", "lab_check": "For modes of heavier atoms, r²SCAN passed a check against 45 measured lines in semiconductors, with none in an oxide. It found no mode for one. Its harmonic values of the rest were 2.0% off on average and 9% at worst, and its changes between defects in one host were 8% off, with the right sign in 269 of the 270 that were over 3%. HSE06 was about 2% off, and PBEsol and RPBE 3 to 4% too low. Over both H and heavier atoms, 45 isotope shifts were 4.6% off. Most of the measured lines were read in abstracts, reviews and tables, and no mode in a gap of the host's bands was among them.", "known_error": "In 95 defects in oxides, nitrides and other crystals with wide gaps, a cell of about twice this size changed local modes by 0.5% on average and 2.6% at most, but for one that relaxed otherwise. A 2×2×2 k-mesh changed those of about 120 defects by 0.2% on average and 3% at most. Harder PAW files at 950 eV changed 115 defects' modes by 0.5% on average and 7% at most. Moving every atom changed three defects' by at most 0.2%. A mode near a band's edge can count as local in one cell and not in another, and one can be missed if it's weakly localised, above all in a gap, or if it lies mostly on a displaced neighbour. Under 1,000 cm⁻¹ HSE06's values, which come from its forces, are now and then rough. ", "definitions": "A local mode here lies outside the perfect crystal's phonon bands (over 1% above their top, or in a gap and 2.5% clear of them), and has at least 30% of its kinetic energy on the light atoms and their neighbours. The defect's other atoms may have modes of their own, which are given apart, and only where they were calculated and lie over 2% above the bands. The point group is that of the atoms within about 3 Å of the defect, to 0.05 Å. Modes that it makes degenerate are given as one, at their mean, since the cell's shape and its k-points can split them, and can lower the point group too. Wavenumbers are harmonic unless they're called anharmonic, and are for each element's commonest isotope. Whether a mode shows in infrared absorption or Raman scattering isn't calculated. A light atom's force constants and own wavenumbers are with every other atom held, along its three principal axes, and aren't lines of a spectrum. Its quartiles are those of the wavenumbers among which its kinetic energy along that axis is shared once all atoms move. Inside the host's bands these are rough, since they rest mostly on the perfect crystal's force constants, and are no sharp lines. A small v is a vacancy.", "notes": ["The perfect host's force constants were calculated with the PAW file Ge_d_GW in place of Ge_d."], "structure_in_r²SCAN": {"shape": "One Si lies on a 6-fold site of Ge, with 5 O at 1.70 to 1.77 Å and 1 F at 2.11 Å. One F lies on a 3-fold site of O, with 2 Ge at 2.00 to 2.01 Å, 1 Si at 2.11 Å and 5 O at 2.41 to 2.59 Å. Those two atoms are 2.11 Å apart.", "point_group": "C2v", "atoms_Å": {"Si#1": "0.000 0.000 0.000", "F#2": "1.499 1.490 0.000", "O#3": "-1.209 -1.195 0.004", "O#4": "0.972 -0.670 -1.322", "O#5": "0.970 -0.672 1.323", "O#6": "-0.660 0.982 1.321", "O#7": "-0.658 0.983 -1.322", "Ge#8": "2.434 2.435 1.500", "Ge#9": "2.435 2.435 -1.504", "O#10": "3.196 3.205 -0.002", "O#11": "-2.906 -2.907 0.004", "Ge#12": "0.165 0.166 2.822", "Ge#13": "0.169 0.168 -2.822"}, "largest_force_left_eV/Å": 0.006}, "electrons_in_r²SCAN": {"net_spin_μB": 0, "least_gap_within_one_spin_at_the_k_point_eV": 3.53, "energies_of_other_net_spins_above_it_unrelaxed_eV": {"2 μB": 3.5}}, "top_of_the_host's_phonon_bands_in_r²SCAN": "864 cm⁻¹, from the force constants of a perfect cell of 144 sites. Those lack the long-range field of the longest longitudinal optical waves, which may lie higher, or in a gap. Without that field a gap among the optical bands can also close, and a mode in it then isn't listed.", "local_modes": [{"r²SCAN_wavenumber_cm⁻¹": 901, "degeneracy": 1, "lies": "4% above the host's phonon bands, but so near them that the longest longitudinal optical waves, which the cell lacks, may reach it", "motion": "It's mostly a motion of other atoms, with under a tenth of its kinetic energy on Si#1 and F#2.", "shares_of_its_kinetic_energy": {"O#3": 0.61, "O#11": 0.15, "Si#1": 0.07}, "moves_for_a_longest_of_1": {"Si#1": "0.19 0.18 0.00", "F#2": "0.04 0.04 0.00", "O#3": "-0.71 -0.71 0.00", "O#4": "0.10 -0.08 -0.07", "O#5": "0.10 -0.07 0.07", "O#6": "-0.08 0.10 0.07", "O#7": "-0.08 0.10 -0.07", "O#10": "0.04 0.03 0.00", "O#11": "0.35 0.35 0.00"}, "changes_of_bonds_with_those_moves": {"Si#1–O#3": 1.26, "Si#1–O#4": 0.1, "Si#1–O#6": 0.11, "Si#1–O#5": 0.1, "Si#1–O#7": 0.1, "Si#1–F#2": -0.21}, "isotopes_in_r²SCAN": [{"change": "³⁰Si in place of ²⁸Si at Si#1", "wavenumber_cm⁻¹": 899, "shift_cm⁻¹": -2.2}, {"change": "¹⁸O in place of ¹⁶O at O#3", "wavenumber_cm⁻¹": 872, "shift_cm⁻¹": -28.3}], "by_method_cm⁻¹": {"r²SCAN": 901, "HSE06": 900, "PBEsol": 871, "RPBE": 884}, "methods'_range_as_%_of_their_mean": 3.3}, {"r²SCAN_wavenumber_cm⁻¹": 483, "degeneracy": 1, "lies": "in the gap between the host's phonon bands, from 471 to 502 cm⁻¹, but so near them that the longest longitudinal optical waves, which the cell lacks, may reach it", "shares_of_its_kinetic_energy": {"Si#1": 0.14, "Ge#12": 0.12, "Ge#13": 0.11, "O#3": 0.1, "O#5": 0.08, "O#4": 0.07, "O#6": 0.06, "O#7": 0.05, "F#2": 0.02}, "moves_for_a_longest_of_1": {"Si#1": "-0.07 -0.05 -0.91", "F#2": "-0.03 -0.03 0.42", "O#3": "-0.03 0.00 -1.00", "O#4": "-0.02 -0.17 -0.87", "O#5": "0.06 0.17 -0.87", "O#6": "0.17 0.12 -0.73", "O#7": "-0.15 -0.11 -0.70", "Ge#8": "0.06 0.03 -0.03", "O#10": "-0.04 -0.03 -0.03", "O#11": "-0.02 0.01 0.15", "Ge#12": "-0.03 -0.03 0.51", "Ge#13": "0.02 0.03 0.51"}, "changes_of_bonds_with_those_moves": {"Si#1–O#6": 0.13, "Si#1–O#7": -0.16, "F#2–Ge#8": -0.26, "F#2–Ge#9": 0.33}, "isotopes_in_r²SCAN": [{"change": "³⁰Si in place of ²⁸Si at Si#1", "no_value": "It then mixes with other modes, or no longer counts as local."}], "by_method_cm⁻¹": {"r²SCAN": 483, "HSE06": 478, "PBEsol": 473, "RPBE": 479}, "methods'_range_as_%_of_their_mean": 2.1}], "light_atoms_in_r²SCAN": [{"atom": "Si#1", "neighbours_Å": {"O#3": 1.7, "O#4": 1.772, "O#6": 1.773, "O#5": 1.773, "O#7": 1.774, "F#2": 2.113}, "principal_axes": [{"axis": "-0.01 0.01 1.00", "force_constant_eV/Å²": 34.6, "own_wavenumber_cm⁻¹": 580, "quartiles_cm⁻¹": [480, 570, 680]}, {"axis": "0.69 0.72 0.00", "force_constant_eV/Å²": 25.9, "own_wavenumber_cm⁻¹": 501, "quartiles_cm⁻¹": [290, 510, 560]}, {"axis": "0.72 -0.69 0.01", "force_constant_eV/Å²": 25.3, "own_wavenumber_cm⁻¹": 496, "quartiles_cm⁻¹": [350, 420, 600]}]}, {"atom": "F#2", "neighbours_Å": {"Ge#8": 2.005, "Ge#9": 2.009, "Si#1": 2.113, "O#10": 2.413}, "principal_axes": [{"axis": "0.71 0.70 0.04", "force_constant_eV/Å²": 11.7, "own_wavenumber_cm⁻¹": 409, "quartiles_cm⁻¹": [290, 320, 510]}, {"axis": "-0.03 -0.03 1.00", "force_constant_eV/Å²": 8.74, "own_wavenumber_cm⁻¹": 354, "quartiles_cm⁻¹": [290, 310, 370]}, {"axis": "-0.70 0.71 0.00", "force_constant_eV/Å²": 5.52, "own_wavenumber_cm⁻¹": 281, "quartiles_cm⁻¹": [240, 260, 280]}]}], "bonds_by_method_Å": {"Si#1–O#3": {"r²SCAN": 1.7, "HSE06": 1.702, "PBEsol": 1.714, "RPBE": 1.711}, "mean from F#2 to Ge#8 and Ge#9": {"r²SCAN": 2.006, "HSE06": 2.012, "PBEsol": 2.027, "RPBE": 2.036}}, "host_crystal": {"primitive_cell_Å": ["0.0000 0.0000 2.8701", "4.4116 0.0000 0.0000", "0.0000 4.4116 0.0000"], "supercell_matrices": {"84 sites": [[3, -1, 0], [0, -2, -1], [-1, 1, -2]]}}, "run_times": ["r²SCAN relaxation, force constants and local modes, in VASP, in the small cell (84 atoms): 6,700 s on 16 vCPUs (AMD EPYC).", "HSE06 relaxation and displacements, in VASP, in the small cell (84 atoms): 3,596 s on 32 vCPUs (AMD EPYC).", "PBEsol relaxation and displacements, in VASP, in the small cell (84 atoms): 770 s on 16 vCPUs (Intel Xeon).", "RPBE relaxation and displacements, in VASP, in the small cell (84 atoms): 382 s on 16 vCPUs (AMD EPYC).", "r²SCAN single point at another spin, in VASP, in the small cell (84 atoms): 209 s on 16 vCPUs (Intel Xeon)."]}